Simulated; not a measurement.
{"material": "amorphous Y₄₅Si₃₇Mg₁₈ oxide", "family": "silicate, aluminate and oxynitride glasses", "design": {"Al": 0, "Mg": 18, "Sr": 0, "La": 0, "Y": 45, "Sc": 0, "Ta": 0, "Ti": 0, "nitrogen": 0}, "nominal_atomic_percent": {"Y": 17.34, "Si": 14.26, "Mg": 6.94, "O": 61.46}, "method": "One small cell of this glass, which a learned potential quenched from the melt. r²SCAN in the DFT code relaxed the atoms without spin, in a cell whose volume the potential had set, and HSE06 was run on the result. A gap lies between a cell's highest filled and lowest empty levels at Γ, so tail and defect states count. The formation energy is from the elements' crystals and O₂ and N₂ molecules, with no correction. The quench is many orders of magnitude faster than any real melt's, and the glass has no hydrogen or pores, so a deposited film may be denser or lighter. This composition may crystallise or unmix when it is really melted.", "check_against_measurements": "None of these values has been checked against measurements.", "atoms_in_the_cell": {"Mg": 6, "O": 49, "Si": 11, "Y": 14}, "shows_crystalline_order": false, "formation_energy_ev_per_atom": -3.364, "r2scan_gap_ev": 4.75, "hse06_gap_ev": 5.805, "relaxation": {"converged": true, "steps": 6, "energy_change_ev": -0.116, "largest_force_left_ev_per_angstrom": 0.026}, "structure_from_the_learned_potential": {"cubic_cell_side_angstrom": 10.147, "positions_angstrom": {"Mg": [[2.562, 7.595, 0.276], [0.77, 1.286, 1.741], [4.208, 9.267, 2.691], [1.09, 4.183, 7.932], [2.909, 4.604, 5.516], [0.922, 2.261, 4.702]], "O": [[9.899, 2.776, 0.66], [6.621, 5.326, 1.296], [5.166, 7.714, 3.608], [4.963, 7.588, 8.04], [2.183, 8.061, 4.562], [6.677, 10.091, 0.776], [2.922, 2.676, 5.155], [9.348, 3.419, 5.069], [3.566, 5.693, 7.02], [9.506, 6.058, 4.395], [7.709, 2.656, 9.11], [5.855, 3.354, 5.88], [3.644, 6.033, 9.828], [6.164, 0.845, 6.96], [0.731, 5.659, 9.085], [4.138, 8.53, 0.892], [8.155, 7.453, 2.094], [2.519, 1.416, 0.791], [8.658, 0.511, 6.769], [1.354, 3.155, 2.776], [9.321, 8.764, 4.279], [2.575, 0.906, 8.199], [8.603, 5.134, 6.815], [1.228, 0.385, 5.598], [4.621, 1.815, 9.267], [4.126, 3.914, 1.492], [7.136, 9.123, 8.514], [3.777, 9.785, 5.62], [6.994, 8.523, 6.071], [2.235, 6.332, 1.979], [2.395, 3.397, 9.167], [5.762, 5.131, 8.56], [2.53, 0.213, 3.29], [9.581, 0.59, 9.483], [8.033, 6.74, 9.812], [9.519, 7.987, 8.104], [7.47, 0.088, 3.256], [5.079, 0.89, 2.674], [0.47, 7.764, 0.403], [6.133, 6.127, 5.782], [7.084, 2.386, 1.823], [1.07, 4.82, 6.079], [9.98, 2.681, 8.01], [4.382, 4.975, 4.239], [9.859, 9.668, 1.964], [7.068, 4.738, 3.878], [9.371, 5.265, 1.603], [1.888, 8.141, 8.493], [9.666, 1.43, 3.527]], "Si": [[9.103, 10.067, 3.372], [5.869, 4.713, 4.961], [9.266, 2.202, 9.418], [6.587, 0.869, 2.108], [4.397, 6.046, 8.396], [2.338, 9.68, 4.772], [0.567, 7.26, 8.954], [2.96, 1.902, 9.459], [7.292, 9.816, 7.019], [8.039, 6.112, 1.142], [9.67, 4.972, 5.587]], "Y": [[8.585, 8.925, 0.181], [4.482, 6.04, 2.079], [5.887, 3.557, 0.064], [7.329, 6.764, 7.74], [1.523, 4.481, 0.892], [8.723, 3.52, 2.846], [5.12, 9.556, 9.421], [7.442, 7.362, 4.219], [7.881, 2.708, 6.819], [4.319, 7.561, 5.718], [0.448, 7.396, 2.873], [4.183, 1.616, 6.61], [0.573, 10.005, 7.637], [3.455, 2.411, 2.892]]}}, "structure_relaxed_by_dft": {"cubic_cell_side_angstrom": 10.147, "positions_angstrom": {"Mg": [[2.579, 7.645, 0.245], [0.794, 1.301, 1.776], [4.201, 9.294, 2.682], [1.062, 4.179, 7.917], [2.908, 4.64, 5.514], [0.915, 2.254, 4.706]], "O": [[9.914, 2.746, 0.653], [6.613, 5.318, 1.301], [5.179, 7.721, 3.595], [4.986, 7.592, 8.065], [2.206, 8.096, 4.524], [6.71, 10.115, 0.766], [2.893, 2.694, 5.193], [9.362, 3.404, 5.078], [3.594, 5.738, 6.995], [9.484, 6.047, 4.399], [7.73, 2.636, 9.112], [5.862, 3.337, 5.896], [3.604, 6.041, 9.812], [6.027, 0.719, 7.139], [0.745, 5.646, 9.086], [4.145, 8.576, 0.876], [8.128, 7.453, 2.09], [2.493, 1.511, 0.807], [8.568, 0.513, 6.74], [1.371, 3.182, 2.798], [9.315, 8.763, 4.279], [2.604, 0.87, 8.236], [8.608, 5.095, 6.824], [1.226, 0.387, 5.606], [4.624, 1.834, 9.351], [4.061, 3.944, 1.451], [7.184, 9.063, 8.524], [3.776, 9.833, 5.582], [6.913, 8.526, 6.065], [2.25, 6.353, 1.977], [2.43, 3.388, 9.082], [5.741, 5.121, 8.57], [2.5, 0.268, 3.288], [9.593, 0.56, 9.443], [8.036, 6.712, 9.81], [9.529, 7.952, 8.07], [7.469, 0.08, 3.247], [5.074, 0.901, 2.658], [0.47, 7.746, 0.394], [6.147, 6.108, 5.769], [7.086, 2.391, 1.835], [1.063, 4.848, 6.078], [9.99, 2.648, 7.996], [4.404, 4.915, 4.214], [9.863, 9.662, 1.962], [7.086, 4.693, 3.885], [9.363, 5.279, 1.621], [1.864, 8.142, 8.494], [9.675, 1.417, 3.516]], "Si": [[9.099, 10.061, 3.359], [5.885, 4.687, 4.957], [9.289, 2.175, 9.413], [6.586, 0.874, 2.111], [4.389, 6.058, 8.398], [2.331, 9.705, 4.753], [0.562, 7.24, 8.946], [2.968, 1.906, 9.472], [7.24, 9.789, 7.045], [8.026, 6.106, 1.146], [9.665, 4.964, 5.587]], "Y": [[8.609, 8.907, 0.18], [4.485, 6.063, 2.084], [5.902, 3.552, 0.076], [7.311, 6.739, 7.754], [1.637, 4.471, 0.857], [8.746, 3.516, 2.84], [5.17, 9.612, 9.407], [7.432, 7.38, 4.214], [7.905, 2.726, 6.84], [4.383, 7.618, 5.729], [0.416, 7.364, 2.83], [4.137, 1.627, 6.631], [0.572, 9.964, 7.63], [3.472, 2.466, 2.928]]}}, "run_times": ["a learned potential's quench at 7 K/ps in LAMMPS, 4 melts to a run, 4 runs (397 to 402 atoms): 3,926 to 4,153 s each on 4 vCPUs (AMD EPYC).", "a learned potential's quench of 6 small cells in LAMMPS (80 atoms): 222 s on 4 vCPUs (Intel Xeon).", "r²SCAN relaxation, 6 runs (80 to 81 atoms): 33 to 63 s each on 16 vCPUs (AMD EPYC, Intel Xeon).", "r²SCAN single point, 6 runs (80 to 81 atoms): 6 to 14 s each on 16 vCPUs (AMD EPYC, Intel Xeon).", "HSE06 single point, 6 runs (80 to 81 atoms): 14 to 32 s each on 16 vCPUs (AMD EPYC, Intel Xeon)."]}